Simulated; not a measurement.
{"series": "Adsorption of SiF4 on bixbyite Y₂O₃(111)", "what_changes": "how the surface is ended", "about": "These values are gathered from the members' own records, and the series may have further members that aren't given here. A pair of members is compared in the methods that have both. The methods disagree on it if two put it in opposite orders, each by more than any stated margin, and it's otherwise too close to tell if one is within that margin. Signs are counted likewise. A percentage is null where the mean size is within the margin. Agreement between methods doesn't show that they're right.", "quantities": [{"quantity": "adsorption energy, in eV", "methods_and_checks": ["Plane-wave PAW DFT, with one adsorbate in a periodic slab's cell. A learned potential proposed the poses, r²SCAN+rVV10 relaxed the best, and the other functionals took its lowest structure, which they relaxed again on metals and left as it was elsewhere, so another form may be lower in them. Each value is for the lowest structure found in which the adsorbate stays whole, counted from the clean slab and the free adsorbate, and is negative for binding. A member that reacted in every start, or in effect in its lowest structure, is missing. Reactions weren't searched for and no barrier was calculated, so a member with no remark on a lower product may be only metastable too. Members can also differ in their cell, as each one's coverage shows, and unlike surfaces in their slab's thickness and in how fully they're ended."], "members": [{"member": "bare bixbyite Y₂O₃(111)", "note": "0.5 per nm²; F bonded to the surface's Y at 2.28 Å; the search also met a lower product of a reaction, at -3.06 eV in r²SCAN+rVV10; its class is unchecked against measurements", "r²SCAN+rVV10": -2.46, "rev-vdW-DF2": -2.06, "RPBE-D3": -1.67, "HSE06-D3": -2.49, "ωB97M-V": -2.52}, {"member": "fluorinated bixbyite Y₂O₃(111), with 3.1 bridging F per nm²", "note": "0.5 per nm²; Si bonded to the surface's O at 1.65 Å; its class is unchecked against measurements", "r²SCAN+rVV10": -2.23, "rev-vdW-DF2": -1.8, "RPBE-D3": -1.33, "HSE06-D3": -2.17, "ωB97M-V": -2.24}, {"member": "hydroxylated bixbyite Y₂O₃(111), with 3.1 bridging OH per nm²", "note": "0.5 per nm²; Si bonded to the surface's O at 1.64 Å; its class is unchecked against measurements", "r²SCAN+rVV10": -2.59, "rev-vdW-DF2": -2.17, "RPBE-D3": -1.78, "HSE06-D3": -2.57, "ωB97M-V": -2.59}], "agreement": {"margin": 0.05, "all methods": {"on_each_member's_sign": {"agree": 3, "disagree": 0}, "on_each_pair's_order": {"agree": 3, "disagree": 0}}, "rev-vdW-DF2 against r²SCAN+rVV10": {"on_each_member's_sign": {"agree": 3, "disagree": 0}, "on_each_pair's_order": {"agree": 3, "disagree": 0}, "mean_difference": 0.417, "mean_absolute_difference_as_percent_of_the_mean_size": 17.2, "mean_absolute_difference_in_changes_between_members_as_percent_of_their_mean_size": 8.3}, "RPBE-D3 against r²SCAN+rVV10": {"on_each_member's_sign": {"agree": 3, "disagree": 0}, "on_each_pair's_order": {"agree": 3, "disagree": 0}, "mean_difference": 0.833, "mean_absolute_difference_as_percent_of_the_mean_size": 34.3, "mean_absolute_difference_in_changes_between_members_as_percent_of_their_mean_size": 30.6}, "HSE06-D3 against r²SCAN+rVV10": {"on_each_member's_sign": {"agree": 3, "disagree": 0}, "on_each_pair's_order": {"agree": 3, "disagree": 0}, "mean_difference": 0.0167, "mean_absolute_difference_as_percent_of_the_mean_size": 1.5, "mean_absolute_difference_in_changes_between_members_as_percent_of_their_mean_size": 25.0}, "ωB97M-V against r²SCAN+rVV10": {"on_each_member's_sign": {"agree": 3, "disagree": 0}, "on_each_pair's_order": {"agree": 3, "disagree": 0}, "mean_difference": -0.0233, "mean_absolute_difference_as_percent_of_the_mean_size": 1.0, "mean_absolute_difference_in_changes_between_members_as_percent_of_their_mean_size": 16.7}}}]}